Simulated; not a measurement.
{"formula": "V4SiAs2", "space_group": "I4/mcm", "property": "orbital make-up of the electronic states", "method": {"name": "r²SCAN, with Löwdin's projections of the states", "program": "our DFT code", "known_error": "In our tests on 61 crystals, our DFT code and VASP agreed within 0.05 eV on a centre and 1 point on a share nine times in ten, but another choice of orbitals often changes a share by 10 to 60% of itself, and typically moves a centre by 0.1 eV, or by 0.3 for an early metal's d and 0.7 for a metal's p."}, "notes": ["Our DFT code projects the states on free atoms' orbitals, made orthogonal by Löwdin's method, and our own script averages over energy, so counts and shares are approximate.", "A shell's centre is the mean energy of the middle 80% of its filled states, over all its element's atoms, and its marks are the means around their 10% and 90% points. Its count includes its share of the bonds, so a formally empty shell has one too.", "Energies are from the Fermi level, and states are counted down to −17 eV. A shell may have gaps between its marks, so its centre is a mean and needn't be a level. Weight in a distant band can pull a mark far out, and the centre too.", "Densities of states are of both spins, and are converged to about 5%, except beside narrow peaks and in dips. Those at the Fermi level are averaged over about 0.1 eV, so beside a steep edge they take in its tail.", "The rest of the states lies in shells that aren't named, such as most elements' outer s, or in no orbital, as between the atoms. Most metals' empty p shells aren't projected on, so their neighbours' counts and shares take in part of that weight.", "The remaining notes are on the crystal's structure and ground state.", "r²SCAN can give a metal moments that are too large, or that the real one lacks, and can choose the wrong order."], "values": {"filled_shells": {"V 3d": {"electrons_per_atom": 4.0, "centre_eV": -2.08, "lower_mark_eV": -5.0, "upper_mark_eV": -0.6}, "Si 3p": {"electrons_per_atom": 3.0, "centre_eV": null, "lower_mark_eV": null, "upper_mark_eV": -2.5}, "As 4s": {"electrons_per_atom": 1.6, "centre_eV": -11.87, "lower_mark_eV": -12.8, "upper_mark_eV": -9.1}, "As 4p": {"electrons_per_atom": 3.8, "centre_eV": -4.0, "lower_mark_eV": -5.9, "upper_mark_eV": -1.9}}, "states_at_the_fermi_level_per_eV_per_atom": 0.6, "mean_states_per_eV_per_atom_in_ranges_from_the_fermi_level": {"−1.5 to 0 eV": 0.77, "−0.3 to 0 eV": 0.35, "0 to 0.3 eV": 0.72, "0 to 1.5 eV": 0.97}, "shares_at_the_fermi_level_percent": {"V 3d": 83, "As 4p": 7, "Si 3p": 2, "As 4s": 1, "the rest": 7}, "states_at_the_fermi_level_per_eV_per_atom_of_its_element": {"V 3d": 0.87, "Si 3p": 0.1, "As 4s": 0.016, "As 4p": 0.14}}, "structure": {"cell": {"a": 9.477, "c": 4.589}, "sites": [["V", "16k", 0.0829, 0.2158, 0], ["Si", "4a", 0, 0, 0.25], ["As", "8h", 0.1505, 0.6505, 0]], "relaxed_in": "r²SCAN", "starting_structure": "a guess, made by putting other elements into another crystal's structure, and relaxing or resizing it with learned potentials"}, "ground_state": {"method": "r²SCAN", "program": "our DFT code", "energy_above_hull_meV_per_atom": 45, "magnetic_order": "antiferromagnetic"}, "notes_on_the_results": {"notes": ["Part of Si 3p lies far down, among the s bands, which pull its lower mark down to −9.0 eV, and can pull its centre too, which comes out at −4.79 eV, so neither is given as a value.", "Within 1.5 eV of the Fermi level the density of states, per eV and atom and averaged over about 0.1 eV, is highest (1.65) at +1.35 eV. Within 1.5 eV of the Fermi level it is lowest (0.29) at −0.25 eV."]}, "run_times": {"this_property": ["Our DFT code, r²SCAN single point with density of states (14 atoms, 9×9×9 k-mesh, 16×16×16 k-mesh for the density of states, spin-polarised): 2.5 min on 16 vCPUs (AMD EPYC)."]}}